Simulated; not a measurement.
{"series": "Wet etching by H₃O⁺ (hydrolysis), with 3 further water molecules: Si–GeH₃, with H or OH on the centre", "what_changes": "the number of OH groups on the centre", "about": "These values are gathered from the members' own records, and the series may have further members that aren't given here. A pair of members is compared in the methods that have both. The methods disagree on it if two put it in opposite orders, each by more than any stated margin, and it's otherwise too close to tell if one is within that margin. Signs are counted likewise. A percentage is null where the mean size is within the margin. Agreement between methods doesn't show that they're right.", "quantities": [{"quantity": "the free-energy barrier at 25 °C, in kJ/mol, as the largest rise from the separate reactants, their complex or an intermediate", "methods_and_checks": ["Each cluster is a free molecule, whose name gives the bond that breaks after a dash, or as atoms 1 and 2 of its SMILES, and one step's rate isn't a film's etch rate. The functionals' values are def2-TZVPD single points by PySCF 2.15.1, in SMD water unless another continuum is named, on B3LYP-D4's structures, which a learned potential proposed, and with B3LYP-D4's vibrations. Any CCSD(T) is Psi4 1.11's DLPNO, with MP2's correction to the basis limit and ωB97M-V's solvation. The separate reactants are the cluster alone, and the etchant with its waters, each at 1 mol/L but for water, which is pure. Every method's barrier is along the path whose top is the lowest found by ωB97M-V, though it may start from a minimum beside that path, and every method's highest free energy is on that same path, which needn't be the lowest by the other methods. These calculations missed their check against measurements. ωB97M-V's barriers are 13 kJ/mol (17%) off on average for molecules in water, and order 49 of 53 clearly different pairs rightly, but its differences are about as far off as the measured ones are large. Against films' etch rates it's 27 kJ/mol (30%) off for Si, Ge and their compounds, and 44 (54%) too low for metals' oxides. It orders only 24 of 35 clear pairs of films rightly, and wrongly makes nitride faster than silica in dilute HF, and Ge slower than Si in H₂O₂.", "H₃O⁺ has to stay beside the bond, and one of its own few waters attacks, so its barrier is probably higher than in a bath. ", "Water's own path also runs in such a bath, so a barrier above water's doesn't mean that this etchant slows the step."], "members": [{"member": "SiH₃–GeH₃", "note": "Direct.", "PBE0-D3(BJ)": 155.6, "r²SCAN-D4": 148.9, "LC-ωPBE-D3(BJ)": 171.7, "CCSD(T)": 171.4, "ωB97M-V in C-PCM": 173.0}, {"member": "SiH₂(OH)–GeH₃", "note": "Direct.", "PBE0-D3(BJ)": 130.6, "r²SCAN-D4": 126.3, "LC-ωPBE-D3(BJ)": 149.2, "CCSD(T)": 140.4, "ωB97M-V in C-PCM": 148.0}, {"member": "SiH(OH)₂–GeH₃", "note": "Direct. Its record lists a doubt.", "PBE0-D3(BJ)": 121.0, "r²SCAN-D4": 114.6, "LC-ωPBE-D3(BJ)": 139.6, "ωB97M-V in C-PCM": 138.5}, {"member": "Si(OH)₃–GeH₃", "note": "Associative.", "PBE0-D3(BJ)": 123.5, "r²SCAN-D4": 117.4, "LC-ωPBE-D3(BJ)": 141.4, "ωB97M-V in C-PCM": 141.5}]}, {"quantity": "the path's highest free energy above the separate reactants at 25 °C, in kJ/mol", "methods_and_checks": ["Each cluster is a free molecule, whose name gives the bond that breaks after a dash, or as atoms 1 and 2 of its SMILES, and one step's rate isn't a film's etch rate. The functionals' values are def2-TZVPD single points by PySCF 2.15.1, in SMD water unless another continuum is named, on B3LYP-D4's structures, which a learned potential proposed, and with B3LYP-D4's vibrations. Any CCSD(T) is Psi4 1.11's DLPNO, with MP2's correction to the basis limit and ωB97M-V's solvation. The separate reactants are the cluster alone, and the etchant with its waters, each at 1 mol/L but for water, which is pure. Every method's barrier is along the path whose top is the lowest found by ωB97M-V, though it may start from a minimum beside that path, and every method's highest free energy is on that same path, which needn't be the lowest by the other methods. These calculations missed their check against measurements. ωB97M-V's barriers are 13 kJ/mol (17%) off on average for molecules in water, and order 49 of 53 clearly different pairs rightly, but its differences are about as far off as the measured ones are large. Against films' etch rates it's 27 kJ/mol (30%) off for Si, Ge and their compounds, and 44 (54%) too low for metals' oxides. It orders only 24 of 35 clear pairs of films rightly, and wrongly makes nitride faster than silica in dilute HF, and Ge slower than Si in H₂O₂.", "H₃O⁺ has to stay beside the bond, and one of its own few waters attacks, so its barrier is probably higher than in a bath. ", "Water's own path also runs in such a bath, so a barrier above water's doesn't mean that this etchant slows the step."], "members": [{"member": "SiH₃–GeH₃", "PBE0-D3(BJ)": 155.6, "r²SCAN-D4": 148.9, "LC-ωPBE-D3(BJ)": 171.7, "CCSD(T)": 171.4, "ωB97M-V in C-PCM": 173.0}, {"member": "SiH₂(OH)–GeH₃", "PBE0-D3(BJ)": 130.6, "r²SCAN-D4": 126.3, "LC-ωPBE-D3(BJ)": 149.2, "CCSD(T)": 140.4, "ωB97M-V in C-PCM": 148.0}, {"member": "SiH(OH)₂–GeH₃", "PBE0-D3(BJ)": 121.0, "r²SCAN-D4": 114.6, "LC-ωPBE-D3(BJ)": 139.6, "ωB97M-V in C-PCM": 138.5}, {"member": "Si(OH)₃–GeH₃", "PBE0-D3(BJ)": 123.5, "r²SCAN-D4": 117.4, "LC-ωPBE-D3(BJ)": 141.4, "ωB97M-V in C-PCM": 141.5}]}]}